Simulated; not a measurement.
{"formula": "Li4(O2)9", "space_group": "P2_1/c", "property": "Bader charges", "method": {"name": "r²SCAN, with Bader's analysis of the density", "program": "our DFT code", "known_error": "In our tests on over 100 crystals, our DFT code's and VASP's mean charges of an element differed by 0.01 e in the median, and by about 0.3 e at most, in perchlorates, where our DFT code's match a calculation with all the electrons."}, "notes": ["Sites are numbered by element in the order of the structure's list, and are given only where an element's atoms differ by 0.05 e or more.", "A Bader charge is not an oxidation state: in a salt it's usually smaller, and in an alloy it also counts how the atoms share the space.", "Our own script averages the atoms' charges, and gives any maximum of the density on a bond between two like atoms of a non-metal or metalloid to those atoms.", "The remaining notes are on the crystal's structure and ground state.", "Where the moments lie on non-metals, the gap in r²SCAN can be far narrower than a hybrid functional's.", "r²SCAN can choose the wrong magnetic order, or give one to a crystal that really has none."], "caution": "The crystal's structure or ground state is in some doubt; see the notes after the results.", "values": {"mean_charges_e": {"Li": 0.91, "O": -0.2}, "charges_of_unlike_sites_e": {"O1": -0.09, "O2": -0.1, "O3": -0.1, "O4": -0.42, "O5": -0.44, "O6": -0.38, "O7": -0.02, "O8": -0.01, "O9": -0.26}, "mean_basin_volumes_Å3": {"Li": 3.3, "O": 15.8}}, "structure": {"cell": {"a": 4.718, "b": 12.468, "c": 11.308, "beta": 110.67}, "sites": [["Li", "4e", 0.0414, 0.1179, 0.1938], ["Li", "4e", 0.2861, 0.5498, 0.0978], ["O", "4e", -0.0723, 0.2148, 0.4844], ["O", "4e", 0.1924, 0.767, 0.9542], ["O", "4e", 0.051, 0.4984, 0.4571], ["O", "4e", 0.1318, 0.0035, 0.4191], ["O", "4e", 0.2751, 0.4557, 0.8487], ["O", "4e", 0.335, 0.6207, 0.2688], ["O", "4e", 0.2349, 0.1839, 0.8022], ["O", "4e", 0.4156, 0.1309, 0.7739], ["O", "4e", 0.4091, 0.1483, 0.148]], "relaxed_in": "r²SCAN", "starting_structure": "a guess, made by putting other elements into another crystal's structure, and relaxing or resizing it with learned potentials"}, "ground_state": {"method": "r²SCAN", "program": "our DFT code", "energy_above_hull_meV_per_atom": 93, "magnetic_order": "ferromagnetic", "kind_of_order_is_decided_in_this_method": false}, "notes_on_the_results": {"notes": ["The basins leave out 4% of the cell, where the density is under 0.001 electrons per bohr³.", "The remaining notes are on the crystal's structure and ground state.", "The crystal's relaxation moved far from the starting structure.", "The magnetic order is undecided, since the lowest states are too close to rank with confidence.", "The gap depends on the order: in r²SCAN and on the same k-points, another state, with opposed spins and no net moment, has a gap that is 0.20 eV wider."]}, "run_times": {"this_property": ["Our DFT code, r²SCAN single point with Bader charges (44 atoms, 90 k-points, spin-polarised): 1.8 min on 16 vCPUs (AMD EPYC)."]}}